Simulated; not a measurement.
{"formula": "Ir2Ta9S6", "space_group": "P-62m", "property": "Bader charges", "method": {"name": "r²SCAN, with Bader's analysis of the density", "program": "our DFT code", "known_error": "In our tests on over 100 crystals, our DFT code's and VASP's mean charges of an element differed by 0.01 e in the median, and by about 0.3 e at most, in perchlorates, where our DFT code's match a calculation with all the electrons."}, "notes": ["Sites are numbered by element in the order of the structure's list, and are given only where an element's atoms differ by 0.05 e or more.", "A Bader charge is not an oxidation state: in a salt it's usually smaller, and in an alloy it also counts how the atoms share the space.", "Our own script averages the atoms' charges, and gives any maximum of the density on a bond between two like atoms of a non-metal or metalloid to those atoms.", "Electrons between the atoms, as in an electride, count as an atom's unless the density has a maximum there.", "The values leave out spin–orbit coupling."], "values": {"mean_charges_e": {"Ir": -2.16, "Ta": 1.28, "S": -1.2}, "charges_of_unlike_sites_e": {"Ta1": 1.0, "Ta2": 1.42}, "mean_basin_volumes_Å3": {"Ir": 21.7, "Ta": 14.4, "S": 22.5}}, "structure": {"cell": {"a": 10.454, "c": 3.374}, "sites": [["Ir", "2c", "1/3", "2/3", 0], ["Ta", "3f", 0.4607, 0, 0], ["Ta", "6k", 0.1964, 0.7435, 0.5], ["S", "3f", 0.707, 0, 0], ["S", "3g", 0.2814, 0, 0.5]], "relaxed_in": "r²SCAN", "starting_structure": "a guess, made by putting other elements into another crystal's structure, and relaxing or resizing it with learned potentials"}, "ground_state": {"method": "r²SCAN", "program": "our DFT code", "energy_above_hull_meV_per_atom": 77, "magnetic_order": "none"}, "notes_on_the_results": {"notes": ["The basins leave out 3% of the cell, where the density is under 0.001 electrons per bohr³."]}, "run_times": {"this_property": ["Our DFT code, r²SCAN single point with Bader charges (17 atoms, 375 k-points): 2.2 min on 4 vCPUs (Intel Xeon)."]}}